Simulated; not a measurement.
{"property": "local vibrational modes of a defect", "host": "β-Si₃N₄", "formula": "Si3N4", "defect": "C on a site of Si paired with C on a site of Si", "symbol": "C_Si–C_Si", "charge": "-2", "space_group_of_the_host": "P6_3/m", "series": ["Local modes of C on a site of Si paired with another defect, in β-Si₃N₄", "Local modes of C_Si–C_Si in β-Si₃N₄, by charge", "Local modes of C_Si–C_Si(-2) across hosts"], "method": "Every value is calculated by DFT, and not measured, in the plane-wave PAW program VASP 6.6.1, and is in the meta-GGA r²SCAN unless it's under another method's name. The cell has 168 sites, on the lattice of r²SCAN in our DFT code, with one mean-value k-point, a cutoff of 500 eV and the PAW files C_GW_new, N_GW_new and Si. Its charge has a uniform background, and its forces no correction for that. Each run began with a rough one in PBEsol, from neutral atoms, whose mismatch in charge can set off a BRMIX warning there. The form and spin that it starts from were the lowest at this charge in HSE06, in a search of many sites, shapes and spins in our DFT code, on an earlier build, in which this charge is stable for some Fermi levels. That leaves out states whose carrier spreads into the host's bands. Such a search misses a lower form in about 4% of cases. r²SCAN relaxed that start, and moved each light atom (C#2 and C#1) by ±0.02 Å along three axes. The other force constants began as the perfect supercell's in r²SCAN, with guessed springs for new bonds. Those that a local mode needs were then calculated, by further moves along it, until at least 95% of it lay along calculated moves. That analysis is by our own code. To compare methods, r²SCAN, the screened hybrid HSE06 and the GGAs PBEsol and RPBE were each set to relax the defect in a cell of 84 sites with one k-point, and to move it there along the highest of those modes, up to three (only the highest of a degenerate set), allowing for a small change in their shape. All keep that one lattice. Each method's own would change its values. There is no dispersion term, spin–orbit coupling, temperature or zero-point expansion of the lattice.", "lab_check": "For modes of heavier atoms, r²SCAN passed a check against 45 measured lines in semiconductors, with none in an oxide. It found no mode for one. Its harmonic values of the rest were 2.0% off on average and 9% at worst, and its changes between defects in one host were 8% off, with the right sign in 269 of the 270 that were over 3%. HSE06 was about 2% off, and PBEsol and RPBE 3 to 4% too low. Over both H and heavier atoms, 45 isotope shifts were 4.6% off. Most of the measured lines were read in abstracts, reviews and tables, and no mode in a gap of the host's bands was among them.", "known_error": "Most defects' modes in such crystals differ by under 3% between this cell and a smaller one. But among those for which the smaller was given up, as here, they differed by up to 15%, and no cell larger than this one was tried. Harder PAW files at 950 eV changed 115 defects' modes by 0.5% on average and 7% at most. Moving every atom changed three defects' by at most 0.2%. A mode near a band's edge can count as local in one cell and not in another, and one can be missed if it's weakly localised, above all in a gap, or if it lies mostly on a displaced neighbour. Under 1,000 cm⁻¹ HSE06's values, which come from its forces, are now and then rough. ", "definitions": "A local mode here lies outside the perfect crystal's phonon bands (over 1% above their top, or in a gap and 2.5% clear of them), and has at least 30% of its kinetic energy on the light atoms and their neighbours. The defect's other atoms may have modes of their own, which are given apart, and only where they were calculated and lie over 2% above the bands. The point group is that of the atoms within about 3 Å of the defect, to 0.05 Å. Modes that it makes degenerate are given as one, at their mean, since the cell's shape and its k-points can split them, and can lower the point group too. Wavenumbers are harmonic unless they're called anharmonic, and are for each element's commonest isotope. Whether a mode shows in infrared absorption or Raman scattering isn't calculated. A light atom's force constants and own wavenumbers are with every other atom held, along its three principal axes, and aren't lines of a spectrum. Its quartiles are those of the wavenumbers among which its kinetic energy along that axis is shared once all atoms move. Inside the host's bands these are rough, since they rest mostly on the perfect crystal's force constants, and are no sharp lines. A small v is a vacancy.", "notes": ["The calculated moves show that the defect has a further mode above the host's bands. It has no value here, as it lies mostly on other atoms, or wasn't calculated in full.", "A smaller cell, of 84 sites, was tried first and given up. A light atom's bond came out 1.2% off the search's.", "HSE06 has no value for a mode that may mix strongly with others in that method, or that it found unstable."], "structure_in_r²SCAN": {"shape": "One C lies 0.86 Å from a 4-fold site of Si, with 3 N at 1.45 to 1.50 Å and 1 C at 1.53 Å. One C lies 0.86 Å from a 4-fold site of Si, with 3 N at 1.45 to 1.50 Å and 1 C at 1.53 Å. Those two atoms are 1.53 Å apart.", "point_group": "Cs", "atoms_Å": {"C#1": "0.000 0.000 0.000", "C#2": "0.000 0.000 -1.532", "N#3": "0.024 1.234 -0.767", "N#4": "1.223 -0.543 -2.132", "N#5": "1.223 -0.543 0.601", "N#6": "-1.280 -0.528 -2.120", "N#7": "-1.280 -0.527 0.587", "Si#8": "2.832 0.157 0.679", "N#9": "0.061 1.530 2.266", "Si#10": "2.831 0.156 -2.205", "Si#11": "-2.232 -1.045 -0.766"}, "largest_force_left_eV/Å": 0.006}, "electrons_in_r²SCAN": {"net_spin_μB": 0, "least_gap_within_one_spin_at_the_k_point_eV": 4.71, "energies_of_other_net_spins_above_it_unrelaxed_with_84_sites_and_one_k_point_eV": {"2 μB": 4.63}}, "top_of_the_host's_phonon_bands_in_r²SCAN": "1121 cm⁻¹, from the force constants of a perfect cell of 168 sites. Those lack the long-range field of the longest longitudinal optical waves, which may lie higher, or in a gap. Without that field a gap among the optical bands can also close, and a mode in it then isn't listed.", "local_modes": [{"r²SCAN_wavenumber_cm⁻¹": 1239, "degeneracy": 1, "lies": "11% above the host's phonon bands", "motion": "It's shared by C#1 and C#2.", "shares_of_its_kinetic_energy": {"C#2": 0.27, "C#1": 0.27, "N#3": 0.15, "N#9": 0.1}, "moves_for_a_longest_of_1": {"C#1": "0.15 -0.48 0.86", "C#2": "0.16 -0.48 -0.86", "N#3": "-0.04 0.69 0.00", "N#4": "-0.09 0.09 0.08", "N#5": "-0.08 0.09 -0.08", "N#6": "-0.04 0.02 0.10", "N#7": "-0.03 0.02 -0.10", "N#9": "0.04 -0.48 0.25"}, "changes_of_bonds_with_those_moves": {"C#2–N#3": 1.45, "C#2–N#4": -0.8, "C#2–N#6": -0.39, "C#1–C#2": 1.72, "C#1–N#3": 1.44, "C#1–N#5": -0.79, "C#1–N#7": -0.39}, "direction_of_C#2's_move": "30° from the c axis", "isotopes_in_r²SCAN": [{"change": "¹³C in place of ¹²C at C#2 and C#1", "wavenumber_cm⁻¹": 1210, "shift_cm⁻¹": -29.4}], "by_method_with_84_sites_and_one_k_point_cm⁻¹": {"r²SCAN": 1233, "PBEsol": 1217, "RPBE": 1220}, "methods'_range_as_%_of_their_mean": 1.3}, {"r²SCAN_wavenumber_cm⁻¹": 789, "degeneracy": 1, "lies": "in the gap between the host's phonon bands, from 735 to 854 cm⁻¹", "shares_of_its_kinetic_energy": {"N#6": 0.15, "N#7": 0.15, "C#1": 0.11, "C#2": 0.11, "N#4": 0.1, "N#5": 0.09, "Si#11": 0.04, "Si#8": 0.03, "Si#10": 0.03}, "moves_for_a_longest_of_1": {"C#1": "0.83 -0.38 -0.20", "C#2": "-0.83 0.37 -0.21", "N#3": "0.00 -0.01 0.22", "N#4": "-0.65 0.19 0.42", "N#5": "0.64 -0.19 0.43", "N#6": "-0.76 -0.56 -0.34", "N#7": "0.75 0.55 -0.34", "Si#8": "-0.31 -0.02 0.00", "N#9": "-0.05 0.03 0.07", "Si#10": "0.31 0.02 0.02", "Si#11": "0.00 0.00 -0.37"}, "changes_of_bonds_with_those_moves": {"C#2–N#6": 0.32, "C#1–N#7": -0.31}, "isotopes_in_r²SCAN": [{"change": "¹³C in place of ¹²C at C#2 and C#1", "wavenumber_cm⁻¹": 781, "shift_cm⁻¹": -7.8}], "by_method_with_84_sites_and_one_k_point_cm⁻¹": {"r²SCAN": 780, "HSE06": 785, "PBEsol": 768, "RPBE": 772}, "methods'_range_as_%_of_their_mean": 2.3}, {"r²SCAN_wavenumber_cm⁻¹": 769, "degeneracy": 1, "lies": "in the gap between the host's phonon bands, from 735 to 854 cm⁻¹, but so near them that the longest longitudinal optical waves, which the cell lacks, may reach it", "shares_of_its_kinetic_energy": {"C#1": 0.1, "C#2": 0.1, "Si#11": 0.1, "N#4": 0.08, "N#5": 0.08, "Si#10": 0.07, "Si#8": 0.07, "N#3": 0.06, "N#6": 0.05, "N#7": 0.05}, "moves_for_a_longest_of_1": {"C#1": "1.00 -0.03 -0.05", "C#2": "1.00 -0.03 0.04", "N#3": "-0.67 -0.22 -0.01", "N#4": "0.81 -0.02 -0.13", "N#5": "0.81 -0.02 0.14", "N#6": "0.30 0.55 0.16", "N#7": "0.29 0.54 -0.17", "Si#8": "-0.53 -0.11 -0.06", "N#9": "-0.05 -0.02 0.00", "Si#10": "-0.54 -0.10 0.06", "Si#11": "-0.50 -0.40 0.00"}, "changes_of_bonds_with_those_moves": {"C#2–N#3": -0.22, "C#2–N#6": 0.34, "C#1–N#3": -0.2, "C#1–N#7": 0.35}, "isotopes_in_r²SCAN": [{"change": "¹³C in place of ¹²C at C#2 and C#1", "wavenumber_cm⁻¹": 762, "shift_cm⁻¹": -6.6}], "by_method_with_84_sites_and_one_k_point_cm⁻¹": {"r²SCAN": 761, "HSE06": 769, "PBEsol": 750, "RPBE": 751}, "methods'_range_as_%_of_their_mean": 2.4}], "modes_above_the_bands_on_the_defect's_other_atoms": [{"r²SCAN_wavenumber_cm⁻¹": 1278, "atom_with_the_largest_share": "N (29%), 2.7 Å from the nearest light atom, with Si at 1.62 Å and Si at 1.62 Å"}], "light_atoms_in_r²SCAN": [{"atom": "C#2", "neighbours_Å": {"N#3": 1.452, "N#4": 1.466, "N#6": 1.504, "C#1": 1.532}, "principal_axes": [{"axis": "-0.34 0.44 0.83", "force_constant_eV/Å²": 43.3, "own_wavenumber_cm⁻¹": 991, "quartiles_cm⁻¹": [720, 1000, 1240]}, {"axis": "0.94 0.25 0.25", "force_constant_eV/Å²": 32.8, "own_wavenumber_cm⁻¹": 863, "quartiles_cm⁻¹": [770, 860, 1030]}, {"axis": "0.09 -0.86 0.50", "force_constant_eV/Å²": 27.3, "own_wavenumber_cm⁻¹": 786, "quartiles_cm⁻¹": [700, 790, 910]}]}, {"atom": "C#1", "neighbours_Å": {"N#3": 1.452, "N#5": 1.467, "N#7": 1.504, "C#2": 1.532}, "principal_axes": [{"axis": "-0.34 0.44 -0.83", "force_constant_eV/Å²": 43.3, "own_wavenumber_cm⁻¹": 990, "quartiles_cm⁻¹": [720, 1000, 1240]}, {"axis": "0.94 0.24 -0.25", "force_constant_eV/Å²": 32.8, "own_wavenumber_cm⁻¹": 863, "quartiles_cm⁻¹": [770, 860, 1030]}, {"axis": "-0.09 0.86 0.50", "force_constant_eV/Å²": 27.3, "own_wavenumber_cm⁻¹": 787, "quartiles_cm⁻¹": [700, 790, 910]}]}], "bonds_by_method_with_84_sites_and_one_k_point_Å": {"mean from C#2 to N#3, N#4 and N#6": {"r²SCAN": 1.477, "HSE06": 1.47, "PBEsol": 1.467, "RPBE": 1.474}, "mean from C#1 to N#3, N#5 and N#7": {"r²SCAN": 1.478, "HSE06": 1.471, "PBEsol": 1.468, "RPBE": 1.475}}, "host_crystal": {"primitive_cell_Å": ["0.0000 0.0000 -2.9061", "3.8027 -6.5865 0.0000", "-7.6055 0.0000 0.0000"], "supercell_matrices": {"168 sites": [[0, 2, 1], [0, 1, -1], [-4, -1, 0]], "84 sites": [[2, 1, 0], [2, -1, -1], [-2, 0, -1]]}}, "run_times": ["r²SCAN relaxation, force constants and local modes, in VASP, in the small cell (84 atoms): 4,724 s on 16 vCPUs (Intel Xeon).", "r²SCAN relaxation, force constants and local modes, in VASP, in the main cell (168 atoms): 8,988 s on 32 vCPUs (AMD EPYC).", "r²SCAN relaxation and displacements, in VASP, in the small cell (84 atoms): 721 s on 16 vCPUs (AMD EPYC).", "HSE06 relaxation and displacements, in VASP, in the small cell (84 atoms): 1,684 s on 16 vCPUs (AMD EPYC).", "PBEsol relaxation and displacements, in VASP, in the small cell (84 atoms): 316 s on 16 vCPUs (AMD EPYC).", "RPBE relaxation and displacements, in VASP, in the small cell (84 atoms): 359 s on 16 vCPUs (AMD EPYC).", "r²SCAN single point at another spin, in VASP, in the small cell (84 atoms): 154 s on 16 vCPUs (AMD EPYC)."]}